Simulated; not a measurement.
{"series": "Thermal ALD on Ru(0001) from Ru(MeCp)2", "what_changes": "the co-reactant", "about": "These values are gathered from the members' own records, and the series may have further members that aren't given here. A pair of members is compared in the methods that have both. The methods disagree on it if two put it in opposite orders, each by more than any stated margin, and it's otherwise too close to tell if one is within that margin. Signs are counted likewise. A percentage is null where the mean size is within the margin. Agreement between methods doesn't show that they're right.", "quantities": [{"quantity": "the lowest temperature at which the film grows, limited or not, in K", "methods_and_checks": ["Our own mean-field simulations of thermal ALD on one face of the film, every 25 °C from 50 to 650 °C, with rate constants from plane-wave DFT: rev-vdW-DF2's structures and vibrations, and each functional's single points. Doses are 10 Pa of the precursor for 2 s and 100 Pa of each co-reactant for 10 s. optB88-vdW is close kin to rev-vdW-DF2, and RPBE has no dispersion, which can give a molecule a false barrier to landing. The model has only the film's own surface and buries free carbon only where a quantity says so, so it can miss the decomposition that ends a real window. It assumes that by-products never return, so that an uphill cycle can run, that a dose of Si or B limits itself, and that just one layer of a compound film can react in a cycle, and mixes freely. It also assumes that H and a co-reactant's own species don't crowd the precursor's, though in DFT's layers they do. Many windows rest on that, so a note gives rev-vdW-DF2's value with shared crowding where it differs. Each cycle has its own list of steps, whose choice can change a carbon-bearing precursor's growth hundreds of times, and decide whether there is any. A full layer can jam, since a step's products need their whole size in it, which can give a false lack of growth. Growth can be very sensitive to those sizes: making one residue 7% smaller cut one cycle's a hundredfold, and giving fragments that differ only in H their own sizes, in place of one, moved some onsets by over 200 K, in several functionals alike. Growth counts as the film's where it's near its composition, the precursor doesn't go on depositing with its residues, and no one foreign solid stays favoured, with over one atom a nm² of its foreign elements on the face, through all the doses (in unlimited growth, the precursor's) of the last cycle, or of most of the last ones where they swing. One usually is after some dose, so a real film may be impure. Growth doesn't count as self-limited where a longer dose of the precursor, or of a co-reactant with Al or Zn, was found to raise the deposit steeply, to several layers. All four functionals put every checked deposition from a halide, a carbonyl or RuO4 too far uphill, by about half of its enthalpy's mean size, so a lack of growth, or etching, may be false even where they agree. This model missed our pass mark against published processes (70% of each outcome right, and temperatures within 50 K, better than guessing their median and 75% in order). So did an earlier version, whose cases guided its changes. It ran at its own doses, on flat faces, and is fitted to no case, but wasn't built blind to any. Growth counted, self-limited or not, at any temperature that the paper tried, unless one foreign solid stayed favoured. The figures are rev-vdW-DF2's. Its new cases are too few for a pass. Of 6 processes that grew the metal, it grew it in 3, but all of those are just old cases with one more dose. In 6 that grew an oxide or a nitride, it grew no metal, but nothing else either. For 7 precursors, its temperatures of decomposition were a mean 219 K from the published ones (42% of the absolute temperature; +162 K with its sign), or 120 K (23%; +40 K) if their carbon can become graphite, against 85 K for guessing their median. Many of the published ones are only upper bounds, and one is disputed. On the old cases, which are no test of the changes, it grew the metal in 19 of the 24 that did (RPBE in 4, and rev-vdW-DF2 in 2 if every adsorbate crowds every other), and wrongly in 3 of the 11 that didn't. It was off by 78 K (16%; +58 K) in 18 lowest reported temperatures of growth, against 47 K for guessing, and by 267 K (50%; +255 K) in 8 of decomposition, or 126 K (24%; +37 K) with graphite, against 86 K. Temperatures outside 50 to 650 °C count as those ends, and without graphite 9 of the 15 precursors didn't decompose below 650 °C. Most of the processes that grew the metal burn the ligands of Ru, Rh or Ir, and none confirms the model's growth from a chloride, or of a silicide or an aluminide. The model also missed our pass mark on published processes for Co, Cu, Ni, Pt, W and four nitrides, with no silicide or aluminide among them. They were listed beforehand, but the model was then changed after runs on closely related cycles, and a few weren't calculated. In rev-vdW-DF2 it grew the metal in 13 of 15 that did (7 if every adsorbate crowds every other, and 4 in RPBE), though two of those were only a Cu precursor's own decomposition. The count stayed at 13 until more of nitrogen's steps were added, which made it 14, but that came after these results had been seen, so the gain is no test. It grew the metal in just 2 of 12 more that had been set aside as poorer tests. It grew a conducting nitride in 2 of 10 that did, and only from 450 °C. Of 28 that gave an oxide, another nitride or nothing, it wrongly grew the conductor in 11 (4 with that crowding), and nothing in 14. With O₂ or O₃ as the only co-reactant, all 12 processes of Co, Cu, Ni and W really gave oxides, but it gave the metal in 7. It was off by a mean 122 K (23% of the absolute temperature; +89 K with its sign) in 11 lowest reported temperatures of growth, most of all on the nitrides, against 79 K for guessing their median. In 11 temperatures of decomposition, many only bounds and none on Cu or Ni, it was off by 264 K (51%; +264 K), or 135 K (26%; +84 K) with graphite, against 66 K. Those figures count as 650 °C the 2 that didn't grow below that, and the 7 that didn't decompose (1 with graphite)."], "members": [{"member": "(CH3)2NNH2", "note": "None up to 923 K in rev-vdW-DF2, r²SCAN+rVV10, optB88-vdW and RPBE. With shared crowding, 723 K. The cycles already deposit from 723 K in rev-vdW-DF2 (solid C), 798 K in r²SCAN+rVV10 (solid C) and 898 K in optB88-vdW (solid C), and only the favouring of that solid keeps this from counting. How much of it would form wasn't calculated. The precursor's carbon has no sink in the model's main runs, so any that stays shuts the face, and limits the growth by assumption. A lack of deposition by the precursor alone, or a window's upper end, is therefore no sign that it's stable. In the other limit, if its carbon can also become graphite with no barrier, which may be too easy, the precursor alone first goes on depositing at 375 °C in rev-vdW-DF2. Only bare C atoms and chains become graphite, so any other fragments can jam the face, and delay that by over 100 K."}, {"member": "(CH3)3CNH2", "note": "None up to 923 K in rev-vdW-DF2, r²SCAN+rVV10, optB88-vdW and RPBE. The precursor's carbon has no sink in the model's main runs, so any that stays shuts the face, and limits the growth by assumption. A lack of deposition by the precursor alone, or a window's upper end, is therefore no sign that it's stable. In the other limit, if its carbon can also become graphite with no barrier, which may be too easy, the precursor alone first goes on depositing at 375 °C in rev-vdW-DF2. Only bare C atoms and chains become graphite, so any other fragments can jam the face, and delay that by over 100 K."}, {"member": "CH3CH(CH3)OH", "note": "None up to 923 K in rev-vdW-DF2, r²SCAN+rVV10, optB88-vdW and RPBE. The precursor's carbon has no sink in the model's main runs, so any that stays shuts the face, and limits the growth by assumption. A lack of deposition by the precursor alone, or a window's upper end, is therefore no sign that it's stable. In the other limit, if its carbon can also become graphite with no barrier, which may be too easy, the precursor alone first goes on depositing at 375 °C in rev-vdW-DF2. Only bare C atoms and chains become graphite, so any other fragments can jam the face, and delay that by over 100 K."}, {"member": "CH3CH2I and then H2", "note": "None up to 923 K in rev-vdW-DF2, r²SCAN+rVV10, optB88-vdW and RPBE. The cycles already deposit from 723 K in rev-vdW-DF2 (solid C), 648 K in r²SCAN+rVV10 (solid C) and 848 K in optB88-vdW (solid C), and only the favouring of that solid keeps this from counting. How much of it would form wasn't calculated. The precursor's carbon has no sink in the model's main runs, so any that stays shuts the face, and limits the growth by assumption. A lack of deposition by the precursor alone, or a window's upper end, is therefore no sign that it's stable. In the other limit, if its carbon can also become graphite with no barrier, which may be too easy, the precursor alone first goes on depositing at 375 °C in rev-vdW-DF2. Only bare C atoms and chains become graphite, so any other fragments can jam the face, and delay that by over 100 K."}, {"member": "CH3CH2OH", "note": "None up to 923 K in rev-vdW-DF2, r²SCAN+rVV10, optB88-vdW and RPBE. The precursor's carbon has no sink in the model's main runs, so any that stays shuts the face, and limits the growth by assumption. A lack of deposition by the precursor alone, or a window's upper end, is therefore no sign that it's stable. In the other limit, if its carbon can also become graphite with no barrier, which may be too easy, the precursor alone first goes on depositing at 375 °C in rev-vdW-DF2. Only bare C atoms and chains become graphite, so any other fragments can jam the face, and delay that by over 100 K."}, {"member": "CH3OH", "note": "None up to 923 K in rev-vdW-DF2, r²SCAN+rVV10, optB88-vdW and RPBE. The precursor's carbon has no sink in the model's main runs, so any that stays shuts the face, and limits the growth by assumption. A lack of deposition by the precursor alone, or a window's upper end, is therefore no sign that it's stable. In the other limit, if its carbon can also become graphite with no barrier, which may be too easy, the precursor alone first goes on depositing at 375 °C in rev-vdW-DF2. Only bare C atoms and chains become graphite, so any other fragments can jam the face, and delay that by over 100 K."}, {"member": "H2", "note": "None up to 923 K in rev-vdW-DF2, r²SCAN+rVV10, optB88-vdW and RPBE. The cycles already deposit from 723 K in rev-vdW-DF2 (solid C), 648 K in r²SCAN+rVV10 (solid C) and 698 K in optB88-vdW (solid C), and only the favouring of that solid keeps this from counting. How much of it would form wasn't calculated. The precursor's carbon has no sink in the model's main runs, so any that stays shuts the face, and limits the growth by assumption. A lack of deposition by the precursor alone, or a window's upper end, is therefore no sign that it's stable. In the other limit, if its carbon can also become graphite with no barrier, which may be too easy, the precursor alone first goes on depositing at 375 °C in rev-vdW-DF2. Only bare C atoms and chains become graphite, so any other fragments can jam the face, and delay that by over 100 K."}, {"member": "H2O", "note": "None up to 923 K in RPBE. With shared crowding, none. The cycles already deposit from 573 K in optB88-vdW (solid C), and only the favouring of that solid keeps this from counting. How much of it would form wasn't calculated. At 375 °C rev-vdW-DF2 favours solid C after Ru(MeCp)2, by 0.68 eV an atom; and RuO2 after H2O, by 0.19 eV an atom. The model keeps such atoms on top, for another dose to remove, so a real film may be less pure, or that solid. The precursor's carbon has no sink in the model's main runs, so any that stays shuts the face, and limits the growth by assumption. A lack of deposition by the precursor alone, or a window's upper end, is therefore no sign that it's stable. In the other limit, if its carbon can also become graphite with no barrier, which may be too easy, the precursor alone first goes on depositing at 375 °C in rev-vdW-DF2. Only bare C atoms and chains become graphite, so any other fragments can jam the face, and delay that by over 100 K.", "rev-vdW-DF2": 598.0, "r²SCAN+rVV10": 623.0, "optB88-vdW": 623.0}, {"member": "HCHO", "note": "None up to 923 K in rev-vdW-DF2, r²SCAN+rVV10, optB88-vdW and RPBE. The cycles already deposit from 773 K in rev-vdW-DF2 (solid C) and 823 K in r²SCAN+rVV10 (solid C), and only the favouring of that solid keeps this from counting. How much of it would form wasn't calculated. The precursor's carbon has no sink in the model's main runs, so any that stays shuts the face, and limits the growth by assumption. A lack of deposition by the precursor alone, or a window's upper end, is therefore no sign that it's stable. In the other limit, if its carbon can also become graphite with no barrier, which may be too easy, the precursor alone first goes on depositing at 375 °C in rev-vdW-DF2. Only bare C atoms and chains become graphite, so any other fragments can jam the face, and delay that by over 100 K."}, {"member": "HCOOH", "note": "None up to 923 K in RPBE. With shared crowding, none. The cycles already deposit from 648 K in rev-vdW-DF2 (solid C), 673 K in r²SCAN+rVV10 (solid C) and 648 K in optB88-vdW (solid C), and only the favouring of that solid keeps this from counting. How much of it would form wasn't calculated. The precursor's carbon has no sink in the model's main runs, so any that stays shuts the face, and limits the growth by assumption. A lack of deposition by the precursor alone, or a window's upper end, is therefore no sign that it's stable. In the other limit, if its carbon can also become graphite with no barrier, which may be too easy, the precursor alone first goes on depositing at 375 °C in rev-vdW-DF2. Only bare C atoms and chains become graphite, so any other fragments can jam the face, and delay that by over 100 K.", "rev-vdW-DF2": 723.0, "r²SCAN+rVV10": 773.0, "optB88-vdW": 698.0}, {"member": "HI and then H2", "note": "None up to 923 K in rev-vdW-DF2, r²SCAN+rVV10, optB88-vdW and RPBE. The cycles already deposit from 723 K in rev-vdW-DF2 (solid C), 648 K in r²SCAN+rVV10 (solid C) and 698 K in optB88-vdW (solid C), and only the favouring of that solid keeps this from counting. How much of it would form wasn't calculated. The precursor's carbon has no sink in the model's main runs, so any that stays shuts the face, and limits the growth by assumption. A lack of deposition by the precursor alone, or a window's upper end, is therefore no sign that it's stable. In the other limit, if its carbon can also become graphite with no barrier, which may be too easy, the precursor alone first goes on depositing at 375 °C in rev-vdW-DF2. Only bare C atoms and chains become graphite, so any other fragments can jam the face, and delay that by over 100 K."}, {"member": "N2H4", "note": "None up to 923 K in RPBE. With shared crowding, 798 K. The cycles already deposit from 648 K in rev-vdW-DF2 (solid C), 673 K in r²SCAN+rVV10 (solid C) and 623 K in optB88-vdW (solid C), and only the favouring of that solid keeps this from counting. How much of it would form wasn't calculated. At 400 °C rev-vdW-DF2 favours solid C after Ru(MeCp)2, by 0.77 eV an atom. The model keeps such atoms on top, for another dose to remove, so a real film may be less pure, or that solid. The precursor's carbon has no sink in the model's main runs, so any that stays shuts the face, and limits the growth by assumption. A lack of deposition by the precursor alone, or a window's upper end, is therefore no sign that it's stable. In the other limit, if its carbon can also become graphite with no barrier, which may be too easy, the precursor alone first goes on depositing at 375 °C in rev-vdW-DF2. Only bare C atoms and chains become graphite, so any other fragments can jam the face, and delay that by over 100 K.", "rev-vdW-DF2": 673.0, "r²SCAN+rVV10": 723.0, "optB88-vdW": 673.0}, {"member": "N2O", "note": "None up to 923 K in RPBE. With shared crowding, none. The cycles already deposit from 573 K in rev-vdW-DF2 (solid C), 598 K in r²SCAN+rVV10 (solid C) and 573 K in optB88-vdW (solid C), and only the favouring of that solid keeps this from counting. How much of it would form wasn't calculated. At 375 °C rev-vdW-DF2 favours solid C after Ru(MeCp)2, by 0.73 eV an atom; and RuO2 after N2O, by 0.05 eV an atom. The model keeps such atoms on top, for another dose to remove, so a real film may be less pure, or that solid. The precursor's carbon has no sink in the model's main runs, so any that stays shuts the face, and limits the growth by assumption. A lack of deposition by the precursor alone, or a window's upper end, is therefore no sign that it's stable. In the other limit, if its carbon can also become graphite with no barrier, which may be too easy, the precursor alone first goes on depositing at 375 °C in rev-vdW-DF2. Only bare C atoms and chains become graphite, so any other fragments can jam the face, and delay that by over 100 K.", "rev-vdW-DF2": 598.0, "r²SCAN+rVV10": 623.0, "optB88-vdW": 598.0}, {"member": "NH3", "note": "None up to 923 K in RPBE. With shared crowding, 798 K. The cycles already deposit from 673 K in rev-vdW-DF2 (solid C), 698 K in r²SCAN+rVV10 (solid C) and 623 K in optB88-vdW (solid C), and only the favouring of that solid keeps this from counting. How much of it would form wasn't calculated. The precursor's carbon has no sink in the model's main runs, so any that stays shuts the face, and limits the growth by assumption. A lack of deposition by the precursor alone, or a window's upper end, is therefore no sign that it's stable. In the other limit, if its carbon can also become graphite with no barrier, which may be too easy, the precursor alone first goes on depositing at 375 °C in rev-vdW-DF2. Only bare C atoms and chains become graphite, so any other fragments can jam the face, and delay that by over 100 K.", "rev-vdW-DF2": 698.0, "r²SCAN+rVV10": 748.0, "optB88-vdW": 698.0}, {"member": "NH3 and then H2", "note": "None up to 923 K in RPBE. With shared crowding, 848 K. The cycles already deposit from 648 K in rev-vdW-DF2 (solid C), 648 K in r²SCAN+rVV10 (solid C) and 623 K in optB88-vdW (solid C), and only the favouring of that solid keeps this from counting. How much of it would form wasn't calculated. The precursor's carbon has no sink in the model's main runs, so any that stays shuts the face, and limits the growth by assumption. A lack of deposition by the precursor alone, or a window's upper end, is therefore no sign that it's stable. In the other limit, if its carbon can also become graphite with no barrier, which may be too easy, the precursor alone first goes on depositing at 375 °C in rev-vdW-DF2. Only bare C atoms and chains become graphite, so any other fragments can jam the face, and delay that by over 100 K.", "rev-vdW-DF2": 698.0, "r²SCAN+rVV10": 698.0, "optB88-vdW": 673.0}, {"member": "O2", "note": "None up to 923 K in RPBE. With shared crowding, none. The cycles already deposit from 523 K in rev-vdW-DF2 (solid RuO2), 548 K in r²SCAN+rVV10 (solid RuO2) and 548 K in optB88-vdW (solid RuO2), and only the favouring of that solid keeps this from counting. How much of it would form wasn't calculated. At 350 °C rev-vdW-DF2 favours solid C after Ru(MeCp)2, by 0.68 eV an atom; and RuO2 after O2, by 0.64 eV an atom. The model keeps such atoms on top, for another dose to remove, so a real film may be less pure, or that solid. The precursor's carbon has no sink in the model's main runs, so any that stays shuts the face, and limits the growth by assumption. A lack of deposition by the precursor alone, or a window's upper end, is therefore no sign that it's stable. In the other limit, if its carbon can also become graphite with no barrier, which may be too easy, the precursor alone first goes on depositing at 375 °C in rev-vdW-DF2. Only bare C atoms and chains become graphite, so any other fragments can jam the face, and delay that by over 100 K. RuO2 leaves as fast as its vapour pressure in the model allows at 500 °C in RPBE. That rate is an upper bound, and the pressure can be several powers of ten off, so any etching, onset or end of growth there is unsure. Up to 400 °C the film is etched as RuO4 in only some functionals (350 to 400 °C in RPBE), so that may be their error.", "rev-vdW-DF2": 573.0, "r²SCAN+rVV10": 623.0, "optB88-vdW": 598.0}, {"member": "O2 and then CH3OH", "note": "None up to 923 K in RPBE. With shared crowding, none. At 300 °C rev-vdW-DF2 favours solid C after Ru(MeCp)2, by 0.68 eV an atom; and RuO2 after O2, by 0.68 eV an atom; and C after CH3OH, by 0.31 eV an atom. The model keeps such atoms on top, for another dose to remove, so a real film may be less pure, or that solid. The precursor's carbon has no sink in the model's main runs, so any that stays shuts the face, and limits the growth by assumption. A lack of deposition by the precursor alone, or a window's upper end, is therefore no sign that it's stable. In the other limit, if its carbon can also become graphite with no barrier, which may be too easy, the precursor alone first goes on depositing at 375 °C in rev-vdW-DF2. Only bare C atoms and chains become graphite, so any other fragments can jam the face, and delay that by over 100 K. RuO2 leaves as fast as its vapour pressure in the model allows at 500 °C in RPBE. That rate is an upper bound, and the pressure can be several powers of ten off, so any etching, onset or end of growth there is unsure. Up to 400 °C the film is etched as RuO4 in only some functionals (325 to 400 °C in RPBE), so that may be their error.", "rev-vdW-DF2": 473.0, "r²SCAN+rVV10": 498.0, "optB88-vdW": 473.0}, {"member": "O2 and then H2", "note": "None up to 923 K in RPBE. With shared crowding, 798 K. At 300 °C rev-vdW-DF2 favours solid C after Ru(MeCp)2, by 0.68 eV an atom; and RuO2 after O2, by 0.68 eV an atom. The model keeps such atoms on top, for another dose to remove, so a real film may be less pure, or that solid. The precursor's carbon has no sink in the model's main runs, so any that stays shuts the face, and limits the growth by assumption. A lack of deposition by the precursor alone, or a window's upper end, is therefore no sign that it's stable. In the other limit, if its carbon can also become graphite with no barrier, which may be too easy, the precursor alone first goes on depositing at 375 °C in rev-vdW-DF2. Only bare C atoms and chains become graphite, so any other fragments can jam the face, and delay that by over 100 K. RuO2 leaves as fast as its vapour pressure in the model allows at 500 °C in RPBE. That rate is an upper bound, and the pressure can be several powers of ten off, so any etching, onset or end of growth there is unsure. Up to 400 °C the film is etched as RuO4 in only some functionals (350 to 400 °C in RPBE), so that may be their error.", "rev-vdW-DF2": 473.0, "r²SCAN+rVV10": 498.0, "optB88-vdW": 473.0}, {"member": "O2 and then NH3", "note": "None up to 923 K in RPBE. With shared crowding, 773 K. The cycles already deposit from 548 K in r²SCAN+rVV10 (solid RuO2) and 548 K in optB88-vdW (solid RuO2), and only the favouring of that solid keeps this from counting. How much of it would form wasn't calculated. At 350 °C rev-vdW-DF2 favours solid C after Ru(MeCp)2, by 0.68 eV an atom; and RuO2 after O2, by 0.64 eV an atom; and RuO2 after NH3, by 0.34 eV an atom. The model keeps such atoms on top, for another dose to remove, so a real film may be less pure, or that solid. The precursor's carbon has no sink in the model's main runs, so any that stays shuts the face, and limits the growth by assumption. A lack of deposition by the precursor alone, or a window's upper end, is therefore no sign that it's stable. In the other limit, if its carbon can also become graphite with no barrier, which may be too easy, the precursor alone first goes on depositing at 375 °C in rev-vdW-DF2. Only bare C atoms and chains become graphite, so any other fragments can jam the face, and delay that by over 100 K. RuO2 leaves as fast as its vapour pressure in the model allows at 500 °C in RPBE. That rate is an upper bound, and the pressure can be several powers of ten off, so any etching, onset or end of growth there is unsure. Up to 400 °C the film is etched as RuO4 in only some functionals (350 to 400 °C in RPBE), so that may be their error.", "rev-vdW-DF2": 473.0, "r²SCAN+rVV10": 623.0, "optB88-vdW": 598.0}, {"member": "O3", "note": "None up to 923 K in RPBE. With shared crowding, none. The cycles already deposit from 523 K in rev-vdW-DF2 (solid RuO2), 548 K in r²SCAN+rVV10 (solid RuO2) and 548 K in optB88-vdW (solid RuO2), and only the favouring of that solid keeps this from counting. How much of it would form wasn't calculated. At 350 °C rev-vdW-DF2 favours solid C after Ru(MeCp)2, by 0.68 eV an atom; and RuO2 after O3, by 0.77 eV an atom. The model keeps such atoms on top, for another dose to remove, so a real film may be less pure, or that solid. The precursor's carbon has no sink in the model's main runs, so any that stays shuts the face, and limits the growth by assumption. A lack of deposition by the precursor alone, or a window's upper end, is therefore no sign that it's stable. In the other limit, if its carbon can also become graphite with no barrier, which may be too easy, the precursor alone first goes on depositing at 375 °C in rev-vdW-DF2. Only bare C atoms and chains become graphite, so any other fragments can jam the face, and delay that by over 100 K. Up to 400 °C the film is etched as RuO4 in only some functionals (350 to 400 °C in RPBE), so that may be their error.", "rev-vdW-DF2": 573.0, "r²SCAN+rVV10": 623.0, "optB88-vdW": 598.0}, {"member": "O3 and then H2", "note": "None up to 923 K in RPBE. With shared crowding, 823 K. At 300 °C rev-vdW-DF2 favours solid C after Ru(MeCp)2, by 0.68 eV an atom; and RuO2 after O3, by 0.80 eV an atom. The model keeps such atoms on top, for another dose to remove, so a real film may be less pure, or that solid. The precursor's carbon has no sink in the model's main runs, so any that stays shuts the face, and limits the growth by assumption. A lack of deposition by the precursor alone, or a window's upper end, is therefore no sign that it's stable. In the other limit, if its carbon can also become graphite with no barrier, which may be too easy, the precursor alone first goes on depositing at 375 °C in rev-vdW-DF2. Only bare C atoms and chains become graphite, so any other fragments can jam the face, and delay that by over 100 K. Up to 400 °C the film is etched as RuO4 in only some functionals (350 to 400 °C in RPBE), so that may be their error.", "rev-vdW-DF2": 473.0, "r²SCAN+rVV10": 498.0, "optB88-vdW": 473.0}, {"member": "chd", "note": "None up to 923 K in rev-vdW-DF2, r²SCAN+rVV10, optB88-vdW and RPBE. In rev-vdW-DF2 it may lie at a temperature above 673 K whose equations couldn't be integrated. The precursor's carbon has no sink in the model's main runs, so any that stays shuts the face, and limits the growth by assumption. A lack of deposition by the precursor alone, or a window's upper end, is therefore no sign that it's stable. In the other limit, if its carbon can also become graphite with no barrier, which may be too easy, the precursor alone first goes on depositing at 375 °C in rev-vdW-DF2. Only bare C atoms and chains become graphite, so any other fragments can jam the face, and delay that by over 100 K."}], "agreement": {"margin": 25.0, "all methods": {"on_each_member's_sign": {"agree": 12, "disagree": 0}, "on_each_pair's_order": {"agree": 44, "disagree": 0, "too_close_to_tell": 22}}, "r²SCAN+rVV10 against rev-vdW-DF2": {"on_each_member's_sign": {"agree": 12, "disagree": 0}, "on_each_pair's_order": {"agree": 45, "disagree": 0, "too_close_to_tell": 21}, "mean_difference": 43.8, "mean_absolute_difference_as_percent_of_the_mean_size": 7.5, "mean_absolute_difference_in_changes_between_members_as_percent_of_their_mean_size": 30.5}, "optB88-vdW against rev-vdW-DF2": {"on_each_member's_sign": {"agree": 12, "disagree": 0}, "on_each_pair's_order": {"agree": 44, "disagree": 0, "too_close_to_tell": 22}, "mean_difference": 12.5, "mean_absolute_difference_as_percent_of_the_mean_size": 3.6, "mean_absolute_difference_in_changes_between_members_as_percent_of_their_mean_size": 32.2}}}, {"quantity": "the width of the film's window of self-limited growth up to 400 °C, in K (25 for each temperature in it)", "methods_and_checks": ["Our own mean-field simulations of thermal ALD on one face of the film, every 25 °C from 50 to 650 °C, with rate constants from plane-wave DFT: rev-vdW-DF2's structures and vibrations, and each functional's single points. Doses are 10 Pa of the precursor for 2 s and 100 Pa of each co-reactant for 10 s. optB88-vdW is close kin to rev-vdW-DF2, and RPBE has no dispersion, which can give a molecule a false barrier to landing. The model has only the film's own surface and buries free carbon only where a quantity says so, so it can miss the decomposition that ends a real window. It assumes that by-products never return, so that an uphill cycle can run, that a dose of Si or B limits itself, and that just one layer of a compound film can react in a cycle, and mixes freely. It also assumes that H and a co-reactant's own species don't crowd the precursor's, though in DFT's layers they do. Many windows rest on that, so a note gives rev-vdW-DF2's value with shared crowding where it differs. Each cycle has its own list of steps, whose choice can change a carbon-bearing precursor's growth hundreds of times, and decide whether there is any. A full layer can jam, since a step's products need their whole size in it, which can give a false lack of growth. Growth can be very sensitive to those sizes: making one residue 7% smaller cut one cycle's a hundredfold, and giving fragments that differ only in H their own sizes, in place of one, moved some onsets by over 200 K, in several functionals alike. Growth counts as the film's where it's near its composition, the precursor doesn't go on depositing with its residues, and no one foreign solid stays favoured, with over one atom a nm² of its foreign elements on the face, through all the doses (in unlimited growth, the precursor's) of the last cycle, or of most of the last ones where they swing. One usually is after some dose, so a real film may be impure. Growth doesn't count as self-limited where a longer dose of the precursor, or of a co-reactant with Al or Zn, was found to raise the deposit steeply, to several layers. All four functionals put every checked deposition from a halide, a carbonyl or RuO4 too far uphill, by about half of its enthalpy's mean size, so a lack of growth, or etching, may be false even where they agree. This model missed our pass mark against published processes (70% of each outcome right, and temperatures within 50 K, better than guessing their median and 75% in order). So did an earlier version, whose cases guided its changes. It ran at its own doses, on flat faces, and is fitted to no case, but wasn't built blind to any. Growth counted, self-limited or not, at any temperature that the paper tried, unless one foreign solid stayed favoured. The figures are rev-vdW-DF2's. Its new cases are too few for a pass. Of 6 processes that grew the metal, it grew it in 3, but all of those are just old cases with one more dose. In 6 that grew an oxide or a nitride, it grew no metal, but nothing else either. For 7 precursors, its temperatures of decomposition were a mean 219 K from the published ones (42% of the absolute temperature; +162 K with its sign), or 120 K (23%; +40 K) if their carbon can become graphite, against 85 K for guessing their median. Many of the published ones are only upper bounds, and one is disputed. On the old cases, which are no test of the changes, it grew the metal in 19 of the 24 that did (RPBE in 4, and rev-vdW-DF2 in 2 if every adsorbate crowds every other), and wrongly in 3 of the 11 that didn't. It was off by 78 K (16%; +58 K) in 18 lowest reported temperatures of growth, against 47 K for guessing, and by 267 K (50%; +255 K) in 8 of decomposition, or 126 K (24%; +37 K) with graphite, against 86 K. Temperatures outside 50 to 650 °C count as those ends, and without graphite 9 of the 15 precursors didn't decompose below 650 °C. Most of the processes that grew the metal burn the ligands of Ru, Rh or Ir, and none confirms the model's growth from a chloride, or of a silicide or an aluminide. The model also missed our pass mark on published processes for Co, Cu, Ni, Pt, W and four nitrides, with no silicide or aluminide among them. They were listed beforehand, but the model was then changed after runs on closely related cycles, and a few weren't calculated. In rev-vdW-DF2 it grew the metal in 13 of 15 that did (7 if every adsorbate crowds every other, and 4 in RPBE), though two of those were only a Cu precursor's own decomposition. The count stayed at 13 until more of nitrogen's steps were added, which made it 14, but that came after these results had been seen, so the gain is no test. It grew the metal in just 2 of 12 more that had been set aside as poorer tests. It grew a conducting nitride in 2 of 10 that did, and only from 450 °C. Of 28 that gave an oxide, another nitride or nothing, it wrongly grew the conductor in 11 (4 with that crowding), and nothing in 14. With O₂ or O₃ as the only co-reactant, all 12 processes of Co, Cu, Ni and W really gave oxides, but it gave the metal in 7. It was off by a mean 122 K (23% of the absolute temperature; +89 K with its sign) in 11 lowest reported temperatures of growth, most of all on the nitrides, against 79 K for guessing their median. In 11 temperatures of decomposition, many only bounds and none on Cu or Ni, it was off by 264 K (51%; +264 K), or 135 K (26%; +84 K) with graphite, against 66 K. Those figures count as 650 °C the 2 that didn't grow below that, and the 7 that didn't decompose (1 with graphite)."], "members": [{"member": "(CH3)2NNH2", "note": "The precursor's carbon has no sink in the model's main runs, so any that stays shuts the face, and limits the growth by assumption. A lack of deposition by the precursor alone, or a window's upper end, is therefore no sign that it's stable. In the other limit, if its carbon can also become graphite with no barrier, which may be too easy, the precursor alone first goes on depositing at 375 °C in rev-vdW-DF2. Only bare C atoms and chains become graphite, so any other fragments can jam the face, and delay that by over 100 K.", "rev-vdW-DF2": 0.0, "r²SCAN+rVV10": 0.0, "optB88-vdW": 0.0, "RPBE": 0.0}, {"member": "(CH3)3CNH2", "note": "The precursor's carbon has no sink in the model's main runs, so any that stays shuts the face, and limits the growth by assumption. A lack of deposition by the precursor alone, or a window's upper end, is therefore no sign that it's stable. In the other limit, if its carbon can also become graphite with no barrier, which may be too easy, the precursor alone first goes on depositing at 375 °C in rev-vdW-DF2. Only bare C atoms and chains become graphite, so any other fragments can jam the face, and delay that by over 100 K.", "rev-vdW-DF2": 0.0, "r²SCAN+rVV10": 0.0, "optB88-vdW": 0.0, "RPBE": 0.0}, {"member": "CH3CH(CH3)OH", "note": "The precursor's carbon has no sink in the model's main runs, so any that stays shuts the face, and limits the growth by assumption. A lack of deposition by the precursor alone, or a window's upper end, is therefore no sign that it's stable. In the other limit, if its carbon can also become graphite with no barrier, which may be too easy, the precursor alone first goes on depositing at 375 °C in rev-vdW-DF2. Only bare C atoms and chains become graphite, so any other fragments can jam the face, and delay that by over 100 K.", "rev-vdW-DF2": 0.0, "r²SCAN+rVV10": 0.0, "optB88-vdW": 0.0, "RPBE": 0.0}, {"member": "CH3CH2I and then H2", "note": "The precursor's carbon has no sink in the model's main runs, so any that stays shuts the face, and limits the growth by assumption. A lack of deposition by the precursor alone, or a window's upper end, is therefore no sign that it's stable. In the other limit, if its carbon can also become graphite with no barrier, which may be too easy, the precursor alone first goes on depositing at 375 °C in rev-vdW-DF2. Only bare C atoms and chains become graphite, so any other fragments can jam the face, and delay that by over 100 K.", "rev-vdW-DF2": 0.0, "r²SCAN+rVV10": 0.0, "optB88-vdW": 0.0, "RPBE": 0.0}, {"member": "CH3CH2OH", "note": "The precursor's carbon has no sink in the model's main runs, so any that stays shuts the face, and limits the growth by assumption. A lack of deposition by the precursor alone, or a window's upper end, is therefore no sign that it's stable. In the other limit, if its carbon can also become graphite with no barrier, which may be too easy, the precursor alone first goes on depositing at 375 °C in rev-vdW-DF2. Only bare C atoms and chains become graphite, so any other fragments can jam the face, and delay that by over 100 K.", "rev-vdW-DF2": 0.0, "r²SCAN+rVV10": 0.0, "optB88-vdW": 0.0, "RPBE": 0.0}, {"member": "CH3OH", "note": "The precursor's carbon has no sink in the model's main runs, so any that stays shuts the face, and limits the growth by assumption. A lack of deposition by the precursor alone, or a window's upper end, is therefore no sign that it's stable. In the other limit, if its carbon can also become graphite with no barrier, which may be too easy, the precursor alone first goes on depositing at 375 °C in rev-vdW-DF2. Only bare C atoms and chains become graphite, so any other fragments can jam the face, and delay that by over 100 K.", "rev-vdW-DF2": 0.0, "r²SCAN+rVV10": 0.0, "optB88-vdW": 0.0, "RPBE": 0.0}, {"member": "H2", "note": "The precursor's carbon has no sink in the model's main runs, so any that stays shuts the face, and limits the growth by assumption. A lack of deposition by the precursor alone, or a window's upper end, is therefore no sign that it's stable. In the other limit, if its carbon can also become graphite with no barrier, which may be too easy, the precursor alone first goes on depositing at 375 °C in rev-vdW-DF2. Only bare C atoms and chains become graphite, so any other fragments can jam the face, and delay that by over 100 K.", "rev-vdW-DF2": 0.0, "r²SCAN+rVV10": 0.0, "optB88-vdW": 0.0, "RPBE": 0.0}, {"member": "H2O", "note": "With shared crowding, 0 K. The precursor's own deposition leaves 50 K of rev-vdW-DF2's window if its carbon can also become graphite with no barrier. At 375 °C rev-vdW-DF2 favours solid C after Ru(MeCp)2, by 0.68 eV an atom; and RuO2 after H2O, by 0.19 eV an atom. The model keeps such atoms on top, for another dose to remove, so a real film may be less pure, or that solid. The precursor's carbon has no sink in the model's main runs, so any that stays shuts the face, and limits the growth by assumption. A lack of deposition by the precursor alone, or a window's upper end, is therefore no sign that it's stable. In the other limit, if its carbon can also become graphite with no barrier, which may be too easy, the precursor alone first goes on depositing at 375 °C in rev-vdW-DF2. Only bare C atoms and chains become graphite, so any other fragments can jam the face, and delay that by over 100 K.", "rev-vdW-DF2": 100.0, "r²SCAN+rVV10": 75.0, "optB88-vdW": 75.0, "RPBE": 0.0}, {"member": "HCHO", "note": "The precursor's carbon has no sink in the model's main runs, so any that stays shuts the face, and limits the growth by assumption. A lack of deposition by the precursor alone, or a window's upper end, is therefore no sign that it's stable. In the other limit, if its carbon can also become graphite with no barrier, which may be too easy, the precursor alone first goes on depositing at 375 °C in rev-vdW-DF2. Only bare C atoms and chains become graphite, so any other fragments can jam the face, and delay that by over 100 K.", "rev-vdW-DF2": 0.0, "r²SCAN+rVV10": 0.0, "optB88-vdW": 0.0, "RPBE": 0.0}, {"member": "HCOOH", "note": "The precursor's carbon has no sink in the model's main runs, so any that stays shuts the face, and limits the growth by assumption. A lack of deposition by the precursor alone, or a window's upper end, is therefore no sign that it's stable. In the other limit, if its carbon can also become graphite with no barrier, which may be too easy, the precursor alone first goes on depositing at 375 °C in rev-vdW-DF2. Only bare C atoms and chains become graphite, so any other fragments can jam the face, and delay that by over 100 K.", "rev-vdW-DF2": 0.0, "r²SCAN+rVV10": 0.0, "optB88-vdW": 0.0, "RPBE": 0.0}, {"member": "HI and then H2", "note": "The precursor's carbon has no sink in the model's main runs, so any that stays shuts the face, and limits the growth by assumption. A lack of deposition by the precursor alone, or a window's upper end, is therefore no sign that it's stable. In the other limit, if its carbon can also become graphite with no barrier, which may be too easy, the precursor alone first goes on depositing at 375 °C in rev-vdW-DF2. Only bare C atoms and chains become graphite, so any other fragments can jam the face, and delay that by over 100 K.", "rev-vdW-DF2": 0.0, "r²SCAN+rVV10": 0.0, "optB88-vdW": 0.0, "RPBE": 0.0}, {"member": "N2H4", "note": "With shared crowding, 0 K. The precursor's own deposition leaves 0 K of rev-vdW-DF2's window if its carbon can also become graphite with no barrier. At 400 °C rev-vdW-DF2 favours solid C after Ru(MeCp)2, by 0.77 eV an atom. The model keeps such atoms on top, for another dose to remove, so a real film may be less pure, or that solid. The precursor's carbon has no sink in the model's main runs, so any that stays shuts the face, and limits the growth by assumption. A lack of deposition by the precursor alone, or a window's upper end, is therefore no sign that it's stable. In the other limit, if its carbon can also become graphite with no barrier, which may be too easy, the precursor alone first goes on depositing at 375 °C in rev-vdW-DF2. Only bare C atoms and chains become graphite, so any other fragments can jam the face, and delay that by over 100 K.", "rev-vdW-DF2": 25.0, "r²SCAN+rVV10": 0.0, "optB88-vdW": 25.0, "RPBE": 0.0}, {"member": "N2O", "note": "With shared crowding, 0 K. The precursor's own deposition leaves 50 K of rev-vdW-DF2's window if its carbon can also become graphite with no barrier. At 375 °C rev-vdW-DF2 favours solid C after Ru(MeCp)2, by 0.73 eV an atom; and RuO2 after N2O, by 0.05 eV an atom. The model keeps such atoms on top, for another dose to remove, so a real film may be less pure, or that solid. The precursor's carbon has no sink in the model's main runs, so any that stays shuts the face, and limits the growth by assumption. A lack of deposition by the precursor alone, or a window's upper end, is therefore no sign that it's stable. In the other limit, if its carbon can also become graphite with no barrier, which may be too easy, the precursor alone first goes on depositing at 375 °C in rev-vdW-DF2. Only bare C atoms and chains become graphite, so any other fragments can jam the face, and delay that by over 100 K.", "rev-vdW-DF2": 100.0, "r²SCAN+rVV10": 75.0, "optB88-vdW": 100.0, "RPBE": 0.0}, {"member": "NH3", "note": "The precursor's carbon has no sink in the model's main runs, so any that stays shuts the face, and limits the growth by assumption. A lack of deposition by the precursor alone, or a window's upper end, is therefore no sign that it's stable. In the other limit, if its carbon can also become graphite with no barrier, which may be too easy, the precursor alone first goes on depositing at 375 °C in rev-vdW-DF2. Only bare C atoms and chains become graphite, so any other fragments can jam the face, and delay that by over 100 K.", "rev-vdW-DF2": 0.0, "r²SCAN+rVV10": 0.0, "optB88-vdW": 0.0, "RPBE": 0.0}, {"member": "NH3 and then H2", "note": "The precursor's carbon has no sink in the model's main runs, so any that stays shuts the face, and limits the growth by assumption. A lack of deposition by the precursor alone, or a window's upper end, is therefore no sign that it's stable. In the other limit, if its carbon can also become graphite with no barrier, which may be too easy, the precursor alone first goes on depositing at 375 °C in rev-vdW-DF2. Only bare C atoms and chains become graphite, so any other fragments can jam the face, and delay that by over 100 K.", "rev-vdW-DF2": 0.0, "r²SCAN+rVV10": 0.0, "optB88-vdW": 25.0, "RPBE": 0.0}, {"member": "O2", "note": "With shared crowding, 0 K. The precursor's own deposition leaves 75 K of rev-vdW-DF2's window if its carbon can also become graphite with no barrier. At 350 °C rev-vdW-DF2 favours solid C after Ru(MeCp)2, by 0.68 eV an atom; and RuO2 after O2, by 0.64 eV an atom. The model keeps such atoms on top, for another dose to remove, so a real film may be less pure, or that solid. The precursor's carbon has no sink in the model's main runs, so any that stays shuts the face, and limits the growth by assumption. A lack of deposition by the precursor alone, or a window's upper end, is therefore no sign that it's stable. In the other limit, if its carbon can also become graphite with no barrier, which may be too easy, the precursor alone first goes on depositing at 375 °C in rev-vdW-DF2. Only bare C atoms and chains become graphite, so any other fragments can jam the face, and delay that by over 100 K. RuO2 leaves as fast as its vapour pressure in the model allows at 500 °C in RPBE. That rate is an upper bound, and the pressure can be several powers of ten off, so any etching, onset or end of growth there is unsure. Up to 400 °C the film is etched as RuO4 in only some functionals (350 to 400 °C in RPBE), so that may be their error.", "rev-vdW-DF2": 125.0, "r²SCAN+rVV10": 75.0, "optB88-vdW": 100.0, "RPBE": 0.0}, {"member": "O2 and then CH3OH", "note": "With shared crowding, 0 K. The precursor's own deposition leaves 175 K of rev-vdW-DF2's window if its carbon can also become graphite with no barrier. At 300 °C rev-vdW-DF2 favours solid C after Ru(MeCp)2, by 0.68 eV an atom; and RuO2 after O2, by 0.68 eV an atom; and C after CH3OH, by 0.31 eV an atom. The model keeps such atoms on top, for another dose to remove, so a real film may be less pure, or that solid. The precursor's carbon has no sink in the model's main runs, so any that stays shuts the face, and limits the growth by assumption. A lack of deposition by the precursor alone, or a window's upper end, is therefore no sign that it's stable. In the other limit, if its carbon can also become graphite with no barrier, which may be too easy, the precursor alone first goes on depositing at 375 °C in rev-vdW-DF2. Only bare C atoms and chains become graphite, so any other fragments can jam the face, and delay that by over 100 K. RuO2 leaves as fast as its vapour pressure in the model allows at 500 °C in RPBE. That rate is an upper bound, and the pressure can be several powers of ten off, so any etching, onset or end of growth there is unsure. Up to 400 °C the film is etched as RuO4 in only some functionals (325 to 400 °C in RPBE), so that may be their error.", "rev-vdW-DF2": 225.0, "r²SCAN+rVV10": 200.0, "optB88-vdW": 225.0, "RPBE": 0.0}, {"member": "O2 and then H2", "note": "With shared crowding, 0 K. The precursor's own deposition leaves 175 K of rev-vdW-DF2's window if its carbon can also become graphite with no barrier. At 300 °C rev-vdW-DF2 favours solid C after Ru(MeCp)2, by 0.68 eV an atom; and RuO2 after O2, by 0.68 eV an atom. The model keeps such atoms on top, for another dose to remove, so a real film may be less pure, or that solid. The precursor's carbon has no sink in the model's main runs, so any that stays shuts the face, and limits the growth by assumption. A lack of deposition by the precursor alone, or a window's upper end, is therefore no sign that it's stable. In the other limit, if its carbon can also become graphite with no barrier, which may be too easy, the precursor alone first goes on depositing at 375 °C in rev-vdW-DF2. Only bare C atoms and chains become graphite, so any other fragments can jam the face, and delay that by over 100 K. RuO2 leaves as fast as its vapour pressure in the model allows at 500 °C in RPBE. That rate is an upper bound, and the pressure can be several powers of ten off, so any etching, onset or end of growth there is unsure. Up to 400 °C the film is etched as RuO4 in only some functionals (350 to 400 °C in RPBE), so that may be their error.", "rev-vdW-DF2": 225.0, "r²SCAN+rVV10": 200.0, "optB88-vdW": 225.0, "RPBE": 0.0}, {"member": "O2 and then NH3", "note": "With shared crowding, 0 K. The precursor's own deposition leaves 100 K of rev-vdW-DF2's window if its carbon can also become graphite with no barrier. At 350 °C rev-vdW-DF2 favours solid C after Ru(MeCp)2, by 0.68 eV an atom; and RuO2 after O2, by 0.64 eV an atom; and RuO2 after NH3, by 0.34 eV an atom. The model keeps such atoms on top, for another dose to remove, so a real film may be less pure, or that solid. The precursor's carbon has no sink in the model's main runs, so any that stays shuts the face, and limits the growth by assumption. A lack of deposition by the precursor alone, or a window's upper end, is therefore no sign that it's stable. In the other limit, if its carbon can also become graphite with no barrier, which may be too easy, the precursor alone first goes on depositing at 375 °C in rev-vdW-DF2. Only bare C atoms and chains become graphite, so any other fragments can jam the face, and delay that by over 100 K. RuO2 leaves as fast as its vapour pressure in the model allows at 500 °C in RPBE. That rate is an upper bound, and the pressure can be several powers of ten off, so any etching, onset or end of growth there is unsure. Up to 400 °C the film is etched as RuO4 in only some functionals (350 to 400 °C in RPBE), so that may be their error.", "rev-vdW-DF2": 150.0, "r²SCAN+rVV10": 75.0, "optB88-vdW": 100.0, "RPBE": 0.0}, {"member": "O3", "note": "With shared crowding, 0 K. The precursor's own deposition leaves 75 K of rev-vdW-DF2's window if its carbon can also become graphite with no barrier. At 350 °C rev-vdW-DF2 favours solid C after Ru(MeCp)2, by 0.68 eV an atom; and RuO2 after O3, by 0.77 eV an atom. The model keeps such atoms on top, for another dose to remove, so a real film may be less pure, or that solid. The precursor's carbon has no sink in the model's main runs, so any that stays shuts the face, and limits the growth by assumption. A lack of deposition by the precursor alone, or a window's upper end, is therefore no sign that it's stable. In the other limit, if its carbon can also become graphite with no barrier, which may be too easy, the precursor alone first goes on depositing at 375 °C in rev-vdW-DF2. Only bare C atoms and chains become graphite, so any other fragments can jam the face, and delay that by over 100 K. Up to 400 °C the film is etched as RuO4 in only some functionals (350 to 400 °C in RPBE), so that may be their error.", "rev-vdW-DF2": 125.0, "r²SCAN+rVV10": 75.0, "optB88-vdW": 100.0, "RPBE": 0.0}, {"member": "O3 and then H2", "note": "With shared crowding, 0 K. The precursor's own deposition leaves 175 K of rev-vdW-DF2's window if its carbon can also become graphite with no barrier. At 300 °C rev-vdW-DF2 favours solid C after Ru(MeCp)2, by 0.68 eV an atom; and RuO2 after O3, by 0.80 eV an atom. The model keeps such atoms on top, for another dose to remove, so a real film may be less pure, or that solid. The precursor's carbon has no sink in the model's main runs, so any that stays shuts the face, and limits the growth by assumption. A lack of deposition by the precursor alone, or a window's upper end, is therefore no sign that it's stable. In the other limit, if its carbon can also become graphite with no barrier, which may be too easy, the precursor alone first goes on depositing at 375 °C in rev-vdW-DF2. Only bare C atoms and chains become graphite, so any other fragments can jam the face, and delay that by over 100 K. Up to 400 °C the film is etched as RuO4 in only some functionals (350 to 400 °C in RPBE), so that may be their error.", "rev-vdW-DF2": 225.0, "r²SCAN+rVV10": 200.0, "optB88-vdW": 225.0, "RPBE": 0.0}, {"member": "chd", "note": "The precursor's carbon has no sink in the model's main runs, so any that stays shuts the face, and limits the growth by assumption. A lack of deposition by the precursor alone, or a window's upper end, is therefore no sign that it's stable. In the other limit, if its carbon can also become graphite with no barrier, which may be too easy, the precursor alone first goes on depositing at 375 °C in rev-vdW-DF2. Only bare C atoms and chains become graphite, so any other fragments can jam the face, and delay that by over 100 K.", "rev-vdW-DF2": 0.0, "r²SCAN+rVV10": 0.0, "optB88-vdW": 0.0, "RPBE": 0.0}], "agreement": {"margin": 25.0, "all methods but RPBE": {"on_each_member's_sign": {"agree": 8, "disagree": 0, "too_close_to_tell": 14}, "on_each_pair's_order": {"agree": 127, "disagree": 0, "too_close_to_tell": 104}}, "all methods": {"on_each_member's_sign": {"agree": 0, "disagree": 0, "too_close_to_tell": 22}, "on_each_pair's_order": {"agree": 0, "disagree": 0, "too_close_to_tell": 231}}, "r²SCAN+rVV10 against rev-vdW-DF2": {"on_each_member's_sign": {"agree": 8, "disagree": 0, "too_close_to_tell": 14}, "on_each_pair's_order": {"agree": 127, "disagree": 0, "too_close_to_tell": 104}, "mean_difference": -14.8, "mean_absolute_difference_as_percent_of_the_mean_size": 25.0, "mean_absolute_difference_in_changes_between_members_as_percent_of_their_mean_size": 24.6}, "optB88-vdW against rev-vdW-DF2": {"on_each_member's_sign": {"agree": 8, "disagree": 0, "too_close_to_tell": 14}, "on_each_pair's_order": {"agree": 127, "disagree": 0, "too_close_to_tell": 104}, "mean_difference": -4.55, "mean_absolute_difference_as_percent_of_the_mean_size": 11.5, "mean_absolute_difference_in_changes_between_members_as_percent_of_their_mean_size": 14.4}, "RPBE against rev-vdW-DF2": {"on_each_member's_sign": {"agree": 0, "disagree": 0, "too_close_to_tell": 22}, "on_each_pair's_order": {"agree": 0, "disagree": 0, "too_close_to_tell": 231}, "mean_difference": -59.1, "mean_absolute_difference_as_percent_of_the_mean_size": 100.0, "mean_absolute_difference_in_changes_between_members_as_percent_of_their_mean_size": 100.0}}}]}